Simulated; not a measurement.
{"material": "R-3c RhF₃(0001) on P-3m1 SrMg₂Bi₂(0001)", "family": "junctions of semiconductors and insulators", "design": {"substrate": "SrMg2Bi2", "film": "RhF3", "fit": 1}, "method": "Our DFT code. r²SCAN+rVV10 with PAW at 480 eV and a dipole correction, on two stoichiometric slabs that meet at one interface, in vacuum. A metal's slab is about 12 Å thick, and another's about 18 to 22 Å, or less in the densest crystals. The learned potential PET-MAD, with D3, thins the strained film, relaxes each slab's far face, and searches the placings of a few stored endings. It moves a magnetic metal, and some other magnets, only as a whole, and those thin as a usual metal does. For up to three pairs of endings, DFT then relaxes up to 6 Å on each side of the interface, with the rest of the film rigid, and the same atoms of each slab alone. The values are those of the pair with the highest work of separation less the cost of its two cuts, which is the potential's less what the bare slabs gain in DFT. Band edges are the unstrained bulk crystals' in HSE06, plus spin–orbit shifts from r²SCAN in VASP where an element is as heavy as Cu (in a magnet, only with Se, Br, Te or I). They are lined up by the atoms' potentials in each slab's middle, and followed to the interface along any field there. Where a metal's carriers enter r²SCAN's own bands, they are read just behind the relaxed atoms. The crystals were relaxed once beforehand in VASP's r²SCAN+rVV10, and PET-MAD ranked their faces.", "check_against_measurements": {"summary": "The valence offsets were compared with published measurements on 103 pairs, whatever face was measured, and the conduction offsets on 40, many of them derived from measured gaps. They were 0.91 and 0.93 eV off (root mean square). Half of the valence offsets were within 0.38 eV, but 19 missed by over 1 eV, and the worst by 3.9 eV. Sorted afterwards, those with a face that is said to be made neutral by a partly filled plane, or with a warning of a field, did no better than predicting no change, and those with a gap of over 6 eV were about 1.2 eV off. The work and the dipole are unchecked. About a fifth of the library was added after this comparison: most of its magnets, ordered alloys and semimetals, every crystal of over 24 atoms, and those with Pr, Nd or a noble gas.", "properties": {"valence offset": {"bar": "missed, with a mean error in a change of 0.92 eV, against a bar of 0.35 and 1.76 for predicting no change", "least_change_taken_as_resolved": "0.95 eV"}, "conduction offset": {"bar": "missed, with a mean error in a change of 0.70 eV, against a bar of 0.35 and 1.42 for predicting no change", "least_change_taken_as_resolved": "0.95 eV"}}}, "known_limit": "Our DFT code often warns that a k-mesh, which is shifted off Γ, lacks the crystal's symmetry. For 107 bulk crystals with that warning, the HSE06 gaps were within 0.1 eV of VASP's. Its effect on the slabs is untested.", "no_result": "In the learned potential PET-MAD the two crystals' atoms mix at once, so the search found no abrupt interface.", "run_times": ["r²SCAN+rVV10 potentials and edges of a bulk crystal in our DFT code, 2 runs (5 to 8 atoms): 4 to 5 s each on 16 vCPUs (AMD EPYC).", "HSE06 band edges of a bulk crystal in our DFT code, 2 runs (5 to 8 atoms): 6 to 10 s each on 16 vCPUs (AMD EPYC)."]}